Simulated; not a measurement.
{"series": "Adsorption of SiH4 on hydroxylated Al₂O₃, beyond DFT", "what_changes": "its form and face", "about": "These values are gathered from the members' own records, and the series may have further members that aren't given here. A pair of members is compared in the methods that have both. The methods disagree on it if two put it in opposite orders, each by more than any stated margin, and it's otherwise too close to tell if one is within that margin. Signs are counted likewise. A percentage is null where the mean size is within the margin. Agreement between methods doesn't show that they're right.", "quantities": [{"quantity": "adsorption energy, in eV", "methods_and_checks": ["Plane-wave PAW DFT, with one adsorbate in a periodic slab's cell. A learned potential proposed the poses, r²SCAN+rVV10 relaxed the best, and the other functionals took its lowest structure, which they relaxed again on metals and left as it was elsewhere, so another form may be lower in them. Each value is for the lowest structure found in which the adsorbate stays whole, counted from the clean slab and the free adsorbate, and is negative for binding. A member that reacted in every start, or in effect in its lowest structure, is missing. Reactions weren't searched for and no barrier was calculated, so a member with no remark on a lower product may be only metastable too. Members can also differ in their cell, as each one's coverage shows, and unlike surfaces in their slab's thickness and in how fully they're ended. The methods beyond DFT are single points on r²SCAN+rVV10's structures. The RPA takes the whole slab and PBEsol's orbitals, and rSE adds renormalised single excitations. A CCSD(T)-corrected value is RPA+rSE's on the slab, or failing that r²SCAN+rVV10's, plus CCSD(T)'s difference from it on a capped cluster."], "members": [{"member": "hydroxylated α-Al₂O₃(0001), with 15.3 bridging OH per nm²", "note": "0.7 per nm²; no bond to the surface; in r²SCAN+rVV10 its class is unchecked against measurements; in RPA+rSE its class is unchecked against measurements", "RPA+rSE": -0.29, "RPA": -0.18, "r²SCAN+rVV10": -0.3, "rev-vdW-DF2": -0.28, "RPBE-D3": -0.33, "HSE06-D3": -0.37, "ωB97M-V": -0.34}, {"member": "amorphous Al₂O₃ with 7.2 OH per nm²", "note": "0.9 per nm²; no bond to the surface, with 1 O–H bond of the slab opened; counted from a metastable form of the clean slab; in r²SCAN+rVV10 its class is unchecked against measurements; in RPA+rSE its class is unchecked against measurements", "RPA+rSE": -0.43, "RPA": -0.3, "r²SCAN+rVV10": -0.46, "rev-vdW-DF2": -0.36, "RPBE-D3": -0.39, "HSE06-D3": -0.53, "ωB97M-V": -0.51}], "agreement": {"margin": 0.05, "all methods": {"on_each_member's_sign": {"agree": 2, "disagree": 0}, "on_each_pair's_order": {"agree": 1, "disagree": 0}}, "RPA against RPA+rSE": {"on_each_member's_sign": {"agree": 2, "disagree": 0}, "on_each_pair's_order": {"agree": 1, "disagree": 0}, "mean_difference": 0.12, "mean_absolute_difference_as_percent_of_the_mean_size": 33.3, "mean_absolute_difference_in_changes_between_members_as_percent_of_their_mean_size": 14.3}, "r²SCAN+rVV10 against RPA+rSE": {"on_each_member's_sign": {"agree": 2, "disagree": 0}, "on_each_pair's_order": {"agree": 1, "disagree": 0}, "mean_difference": -0.02, "mean_absolute_difference_as_percent_of_the_mean_size": 5.6, "mean_absolute_difference_in_changes_between_members_as_percent_of_their_mean_size": 14.3}, "rev-vdW-DF2 against RPA+rSE": {"on_each_member's_sign": {"agree": 2, "disagree": 0}, "on_each_pair's_order": {"agree": 1, "disagree": 0}, "mean_difference": 0.04, "mean_absolute_difference_as_percent_of_the_mean_size": 11.1, "mean_absolute_difference_in_changes_between_members_as_percent_of_their_mean_size": 42.9}, "RPBE-D3 against RPA+rSE": {"on_each_member's_sign": {"agree": 2, "disagree": 0}, "on_each_pair's_order": {"agree": 1, "disagree": 0}, "mean_difference": 0.0, "mean_absolute_difference_as_percent_of_the_mean_size": 11.1, "mean_absolute_difference_in_changes_between_members_as_percent_of_their_mean_size": 57.1}, "HSE06-D3 against RPA+rSE": {"on_each_member's_sign": {"agree": 2, "disagree": 0}, "on_each_pair's_order": {"agree": 1, "disagree": 0}, "mean_difference": -0.09, "mean_absolute_difference_as_percent_of_the_mean_size": 25.0, "mean_absolute_difference_in_changes_between_members_as_percent_of_their_mean_size": 14.3}, "ωB97M-V against RPA+rSE": {"on_each_member's_sign": {"agree": 2, "disagree": 0}, "on_each_pair's_order": {"agree": 1, "disagree": 0}, "mean_difference": -0.065, "mean_absolute_difference_as_percent_of_the_mean_size": 18.1, "mean_absolute_difference_in_changes_between_members_as_percent_of_their_mean_size": 21.4}}}]}